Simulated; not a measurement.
{"material": "Fm-3m Co₂MnSi(111) on C2/c LaNbO₄(22-1)", "family": "metals on semiconductors and insulators", "design": {"substrate": "LaNbO4", "film": "Co2MnSi", "fit": 1}, "method": "One abrupt interface between two stoichiometric slabs in vacuum, at 0 K, with the film strained to the substrate. Indices are on the axes of each space group's standard setting. Each crystal was relaxed beforehand in r²SCAN+rVV10 in VASP. The learned potential PET-MAD ranked its faces and endings, and with D3 chose the arrangement, and but for magnetic metals and some other magnets set the film's thinning and inner displacements and each slab's far face, which DFT holds as they are. r²SCAN+rVV10 in our DFT code (PAW, 480 eV, dipole correction) relaxed up to 6 Å on each side of the interface, and the same atoms of each slab alone, for up to three pairs of endings. The values are those of the pair with the highest work of separation less the cost of its two cuts, which is the potential's less what the bare slabs gain in DFT. Band edges are those of the unstrained bulk crystals in HSE06, plus any spin–orbit shift from r²SCAN in VASP, lined up by the atoms' potentials in each slab's middle, and followed to the interface along any field there.", "check_against_measurements": {"summary": "The barriers were compared with published measurements on 249 pairs, whatever face was measured and with a pair's two barriers related by its measured gap, and were 0.45 eV off for electrons and 0.53 for holes (root mean square), with the largest misses on wide gaps. Their differences between two substrates under one metal beat predicting none, though for electrons only narrowly without the gaps of over 5 eV, but those between two metals on one substrate didn't: they were 0.44 eV off against 0.38, though 70% of those measured at 0.2 eV or more had the right sign. The works were compared with those of 62 pairs, mostly from liquid drops on ceramics or glass and then raised by 28% (the median by which the solid metals' calculated surface energies exceed their liquids' measured surface tensions), and were 0.76 J/m² too high on average, most of all on nitrides, SiC and diamond, and their differences were worse than predicting none (1.04 against 0.54 J/m²). The dipole is unchecked. Where two metals' barriers were calculated to differ by 0.65 eV or more, the measured difference was typically a third of that, so a ranking of metals is the calculation's, and may not hold in real contacts. The 25 electron barriers that were calculated at 0.6 eV or less, with 1.5 eV or more for holes, were 0.5 eV too low on average. About a fifth of the library was added after this comparison: most of its magnets, ordered alloys and semimetals, every crystal of over 24 atoms, and those with Pr, Nd or a noble gas. Eleven electron barriers with those metals, seven of them Cr's, were then 0.77 eV off, or 0.43 without Cr on BN, which was 2.2 eV too low. Three more were stopped unfinished.", "properties": {"electron barrier": {"bar": "missed, with an error in a change of substrate of 0.63 eV, against a bar of 0.40 and 1.31 for predicting no change", "least_change_taken_as_resolved": "0.65 eV"}, "hole barrier": {"bar": "missed, with an error in a change of substrate of 0.80 eV, against a bar of 0.40 and 1.71 for predicting no change", "least_change_taken_as_resolved": "0.8 eV"}}, "failed": {"a barrier's change between two metals on one substrate": "an error of 0.44 eV, against a bar of 0.40 and 0.38 for predicting no change", "work of separation": "an error in a change of 1.04 J/m², against a bar of 0.45 and 0.54 for predicting no change"}}, "known_limit": "Against measurements of liquid metals on crystals with a gap, this method's works of separation did worse than predicting no change. They are those of ideal, clean faces, and can be many times the measured ones, above all on diamond, SiC and nitrides. Our DFT code often warns that a k-mesh, which is shifted off Γ, lacks the crystal's symmetry. For 107 bulk crystals with that warning, the HSE06 gaps were within 0.1 eV of VASP's. Its effect on the slabs is untested.", "warnings": ["Nothing tests how far the two crystals would react in time, or whether this interface could be grown. Other faces, endings or oxygen contents can give very different values."], "caution": "Some of these results are doubtful; see the notes after them.", "substrate": {"formula": "LaNbO4", "space_group": "C2/c", "lattice_lengths_A": [7.321, 11.467, 5.193], "face": "(22-1)", "cells_in_the_ending": 1, "outer_planes_before_relaxing": "O, O₃ at 1.1 Å, La₂Nb₂ at 1.7 Å, O₃ at 2.3 Å (the cut goes through a plane of O₂, and leaves it partly filled, with O)", "on_the_relaxed_bare_face": "each element's outermost atom lies at a depth of 0.0 Å for O, 1.6 Å for Nb and 1.7 Å for La", "hse06_gap_eV": 5.26, "r2scan_rvv10_gap_without_spin_orbit_coupling_eV": 4.21, "spin_orbit_coupling_included": true, "bare_ionisation_energy_eV": 7.67, "bare_electron_affinity_eV": 2.41}, "film": {"formula": "Co2MnSi", "space_group": "Fm-3m", "lattice_lengths_A": [5.573, 5.573, 5.573], "face": "(111)", "cells_in_the_ending": 1, "outer_planes_before_relaxing": "Mn, Co at 0.8 Å, Si at 1.6 Å, Co at 2.4 Å", "on_the_relaxed_bare_face": "each element's outermost atom lies at a depth of 0.0 Å for Mn, 1.0 Å for Co and 1.8 Å for Si", "note": "The lattice lengths are the unstrained crystal's, and the bare levels the strained film's.", "bare_work_function_eV": 4.12}, "fit": "4 cells of Co₂MnSi(111) on 1 of LaNbO₄(22-1), with [1-21] along [1-10], in 53.6 Å² and 136 atoms; the film is strained by +1.6% and −2.0% in the plane and +0.2% along its normal", "values": {"electron_barrier_eV": 1.24, "hole_barrier_eV": 4.02, "work_of_separation_J_per_m2": 1.85, "shortest_distance_across_A": 1.93, "interface_dipole_eV": 0.46}, "standard_errors": {"work_of_separation_J_per_m2": 0.11, "electron_barrier_eV": 0.21, "hole_barrier_eV": 0.21, "interface_dipole_eV": 0.33, "shortest_distance_across_A": 0.14}, "definitions": {"electron_barrier_eV": "The substrate's conduction edge less the Fermi level.", "hole_barrier_eV": "The Fermi level less the substrate's valence edge.", "work_of_separation_J_per_m2": "The energy to part the interface into two relaxed slabs, with the film still strained.", "shortest_distance_across_A": "The shortest distance between an atom of the substrate and one of the film.", "interface_dipole_eV": "How far joining raises the film's levels against the substrate's, from where a common vacuum level puts them.", "standard_errors": "Rough allowances for tied endings, a field in a slab, charge in r²SCAN's bands or a semimetal's gap on the k-mesh. They aren't statistical, and leave out the method's own error."}, "search": ["the learned potential PET-MAD, with D3's dispersion, relaxed 48 placings of 3 pairs of endings, and has a work of separation of 2.28 J/m² for this one", "LaNbO₄ ends, before relaxing and in one cell of its face, in O, O₃ at 1.1 Å, La₂Nb₂ at 1.7 Å, O₃ at 2.3 Å (the cut goes through a plane of O₂, and leaves it partly filled, with O)", "Co₂MnSi ends, before relaxing and in one cell of its face, in Mn, Co at 0.8 Å, Si at 1.6 Å, Co at 2.4 Å", "the potential has no spin, and was given Ni in place of Co", "in the search, ferromagnetic Co₂MnSi kept its bulk's structure throughout"], "other_endings": ["in the same DFT with Co₂MnSi ending in Si, Co at 0.8 Å, Mn at 1.6 Å, Co at 2.4 Å, which ranks 0.02 J/m² behind: electron barrier 1.66 eV, hole barrier 3.60 eV, dipole +1.12 eV and work of separation 1.63 J/m², with a bare work function of 5.19 eV for Co₂MnSi and Si–O nearest across (its joined cell's furthest atom, of O, moved 2.76 Å; less sure, for a rearranged joined cell)", "in the same DFT with Co₂MnSi ending in Co, Mn at 0.8 Å, Co at 1.6 Å, Si at 2.4 Å, which ranks 0.23 J/m² behind: electron barrier 1.09 eV, hole barrier 4.17 eV, dipole +0.42 eV and work of separation 1.72 J/m², with a bare work function of 3.92 eV for Co₂MnSi and Mn–O nearest across (its joined cell's furthest atom, of O, moved 0.59 Å)", "another pair of endings ties with the first, in this ranking or in the potential's alone, so its values could have come first"], "bonding": "shortest distance across 1.93 Å (Co–O, the film's atom first); contacts within 1.17 times their covalent radii and 0.7 Å of both atoms' shortest: Co–O 1.9 per nm² at 1.93 Å, Mn–O 7.5 per nm² at 1.93–2.14 Å, Co–Nb 1.9 per nm² at 3.11 Å, Co–La 3.7 per nm² at 3.32–3.42 Å", "structure": {"cell_A": [[6.802, 0.0, 0.0], [-0.288, 7.874, 0.0], [0.0, 0.0, 44.8]], "symbols": "O O O O Nb La La Nb O O O O O O O O Nb La La Nb O O O O O O O O Nb La La Nb O O O O O O O O Nb La La Nb O O O O O O O O Nb La La Nb O O O O O O O O Nb La La Nb O O O O Co Si Co Mn Co Si Co Mn Co Si Co Mn Co Si Co Mn Co Si Co Mn Co Si Co Mn Co Si Co Mn Co Si Co Mn Co Si Co Mn Co Si Co Mn Co Si Co Mn Co Si Co Mn Co Si Co Mn Co Si Co Mn Co Si Co Mn Co Si Co Mn", "substrate_atoms": 72, "positions_from_the_learned_potential_A": [[1.87, 7.77, 6.63], [0.3, 2.49, 7.55], [4.85, 0.4, 7.71], [4.54, 3.75, 7.87], [5.47, 2.11, 8.24], [2.17, 3.86, 8.33], [5.45, 6.08, 8.36], [2.24, 7.87, 8.32], [3.09, 6.15, 8.72], [2.92, 1.81, 9.0], [0.5, 7.46, 9.02], [0.18, 4.46, 9.62], [5.69, 1.82, 10.07], [5.03, 6.43, 10.61], [2.73, 4.32, 10.65], [2.5, 7.76, 10.99], [3.3, 6.07, 11.23], [0.31, 0.21, 11.32], [3.7, 2.14, 11.42], [0.37, 4.14, 11.46], [1.19, 2.46, 11.84], [0.95, 5.86, 12.04], [5.45, 3.86, 12.06], [5.13, 0.62, 12.75], [3.54, 5.84, 13.05], [3.21, 2.64, 13.74], [0.92, 0.58, 13.76], [0.65, 4.03, 13.98], [1.48, 2.33, 14.31], [4.97, 4.3, 14.41], [1.59, 6.27, 14.47], [5.37, 0.37, 14.57], [5.9, 6.55, 14.9], [5.92, 2.12, 15.12], [3.63, 0.06, 15.14], [3.02, 4.73, 15.83], [1.71, 2.08, 16.13], [1.1, 6.76, 16.82], [5.61, 4.69, 16.84], [5.63, 0.27, 17.06], [6.17, 6.44, 17.39], [3.14, 0.54, 17.49], [6.56, 2.51, 17.55], [3.25, 4.49, 17.65], [4.07, 2.79, 17.98], [3.81, 6.24, 18.2], [1.52, 4.17, 18.22], [1.19, 0.97, 18.91], [6.4, 6.2, 19.21], [6.03, 3.02, 19.91], [3.74, 0.93, 19.95], [3.52, 4.4, 20.15], [4.3, 2.68, 20.48], [0.99, 4.67, 20.58], [4.48, 6.61, 20.59], [1.41, 0.77, 20.74], [1.92, 6.9, 21.12], [1.97, 2.55, 21.21], [6.47, 0.44, 21.25], [5.93, 5.12, 22.12], [4.53, 2.42, 22.31], [3.96, 7.2, 22.83], [1.72, 5.06, 23.06], [1.64, 0.74, 23.01], [2.19, 6.9, 23.33], [6.0, 0.87, 23.61], [2.6, 2.91, 23.68], [6.13, 4.85, 23.97], [0.14, 3.07, 24.21], [0.02, 6.68, 24.23], [4.28, 4.61, 24.33], [2.71, 7.43, 25.09], [3.74, 4.74, 38.17], [4.8, 6.71, 37.36], [6.0, 4.74, 36.56], [3.74, 4.74, 35.75], [4.8, 6.71, 34.94], [6.0, 4.74, 34.14], [3.74, 4.74, 33.33], [4.8, 6.71, 32.53], [6.0, 4.74, 31.72], [3.74, 4.74, 30.91], [4.8, 6.71, 30.11], [6.0, 4.74, 29.3], [3.74, 4.74, 28.49], [4.8, 6.71, 27.69], [6.0, 4.74, 26.88], [3.74, 4.74, 26.08], [3.88, 0.8, 38.17], [4.94, 2.77, 37.36], [6.15, 0.8, 36.56], [3.88, 0.8, 35.75], [4.94, 2.77, 34.94], [6.15, 0.8, 34.14], [3.88, 0.8, 33.33], [4.94, 2.77, 32.53], [6.15, 0.8, 31.72], [3.88, 0.8, 30.91], [4.94, 2.77, 30.11], [6.15, 0.8, 29.3], [3.88, 0.8, 28.49], [4.94, 2.77, 27.69], [6.15, 0.8, 26.88], [3.88, 0.8, 26.08], [0.26, 6.71, 38.17], [1.61, 0.8, 37.36], [2.53, 6.71, 36.56], [0.26, 6.71, 35.75], [1.61, 0.8, 34.94], [2.53, 6.71, 34.14], [0.26, 6.71, 33.33], [1.61, 0.8, 32.53], [2.53, 6.71, 31.72], [0.26, 6.71, 30.91], [1.61, 0.8, 30.11], [2.53, 6.71, 29.3], [0.26, 6.71, 28.49], [1.61, 0.8, 27.69], [2.53, 6.71, 26.88], [0.26, 6.71, 26.08], [0.41, 2.77, 38.17], [1.47, 4.74, 37.36], [2.67, 2.77, 36.56], [0.41, 2.77, 35.75], [1.47, 4.74, 34.94], [2.67, 2.77, 34.14], [0.41, 2.77, 33.33], [1.47, 4.74, 32.53], [2.67, 2.77, 31.72], [0.41, 2.77, 30.91], [1.47, 4.74, 30.11], [2.67, 2.77, 29.3], [0.41, 2.77, 28.49], [1.47, 4.74, 27.69], [2.67, 2.77, 26.88], [0.41, 2.77, 26.08]], "relaxed_positions_A": [[1.87, 7.77, 6.63], [0.3, 2.49, 7.55], [4.85, 0.4, 7.71], [4.54, 3.75, 7.87], [5.47, 2.11, 8.24], [2.17, 3.86, 8.33], [5.45, 6.08, 8.36], [2.24, 7.87, 8.32], [3.09, 6.15, 8.72], [2.92, 1.81, 9.0], [0.5, 7.46, 9.02], [0.18, 4.46, 9.62], [5.69, 1.82, 10.07], [5.03, 6.43, 10.61], [2.73, 4.32, 10.65], [2.5, 7.76, 10.99], [3.3, 6.07, 11.23], [0.31, 0.21, 11.32], [3.7, 2.14, 11.42], [0.37, 4.14, 11.46], [1.19, 2.46, 11.84], [0.95, 5.86, 12.04], [5.45, 3.86, 12.06], [5.13, 0.62, 12.75], [3.54, 5.84, 13.05], [3.21, 2.64, 13.74], [0.92, 0.58, 13.76], [0.65, 4.03, 13.98], [1.48, 2.33, 14.31], [4.97, 4.3, 14.41], [1.59, 6.27, 14.47], [5.37, 0.37, 14.57], [5.9, 6.55, 14.9], [5.92, 2.12, 15.12], [3.63, 0.06, 15.14], [3.02, 4.73, 15.83], [1.71, 2.08, 16.13], [1.1, 6.76, 16.82], [5.61, 4.69, 16.84], [5.63, 0.27, 17.06], [6.17, 6.44, 17.39], [3.14, 0.54, 17.49], [6.56, 2.51, 17.55], [3.25, 4.49, 17.65], [4.07, 2.79, 17.98], [3.81, 6.24, 18.2], [1.52, 4.17, 18.22], [1.19, 0.97, 18.91], [6.4, 6.2, 19.21], [6.06, 3.0, 19.91], [3.76, 0.92, 19.94], [3.53, 4.39, 20.14], [4.32, 2.68, 20.48], [1.0, 4.66, 20.59], [4.47, 6.61, 20.62], [1.44, 0.75, 20.74], [1.94, 6.89, 21.12], [1.99, 2.53, 21.22], [6.49, 0.44, 21.25], [5.92, 5.11, 22.06], [4.55, 2.42, 22.31], [3.98, 7.24, 22.89], [1.71, 5.04, 23.06], [1.68, 0.73, 23.05], [2.21, 6.88, 23.41], [6.04, 0.86, 23.6], [2.6, 2.93, 23.67], [6.11, 4.83, 23.92], [0.13, 3.07, 24.17], [-0.01, 6.64, 24.21], [4.29, 4.58, 24.25], [2.58, 7.08, 25.22], [3.74, 4.72, 38.23], [4.8, 6.69, 37.43], [6.01, 4.72, 36.62], [3.74, 4.72, 35.82], [4.8, 6.69, 35.01], [6.01, 4.72, 34.2], [3.74, 4.72, 33.4], [4.8, 6.69, 32.59], [6.01, 4.72, 31.79], [3.74, 4.73, 30.98], [4.8, 6.7, 30.18], [6.01, 4.75, 29.38], [3.74, 4.77, 28.56], [4.81, 6.75, 27.75], [6.04, 4.79, 27.02], [3.83, 4.77, 26.12], [3.88, 0.78, 38.23], [4.95, 2.75, 37.43], [6.15, 0.78, 36.62], [3.88, 0.78, 35.82], [4.95, 2.75, 35.01], [6.15, 0.78, 34.2], [3.88, 0.78, 33.4], [4.95, 2.75, 32.59], [6.15, 0.78, 31.79], [3.88, 0.8, 30.98], [4.94, 2.76, 30.17], [6.14, 0.82, 29.38], [3.87, 0.84, 28.56], [4.93, 2.81, 27.68], [6.12, 0.85, 27.02], [3.86, 0.87, 26.14], [0.27, 6.69, 38.23], [1.62, 0.78, 37.43], [2.54, 6.69, 36.62], [0.27, 6.69, 35.82], [1.62, 0.78, 35.01], [2.54, 6.69, 34.2], [0.27, 6.69, 33.4], [1.62, 0.78, 32.59], [2.54, 6.69, 31.79], [0.27, 6.7, 30.98], [1.61, 0.8, 30.17], [2.54, 6.72, 29.41], [0.27, 6.74, 28.57], [1.58, 0.87, 27.73], [2.53, 6.72, 27.12], [0.18, 6.78, 26.14], [0.41, 2.75, 38.23], [1.47, 4.72, 37.43], [2.68, 2.75, 36.62], [0.41, 2.75, 35.82], [1.47, 4.72, 35.01], [2.68, 2.75, 34.2], [0.41, 2.75, 33.4], [1.47, 4.72, 32.59], [2.68, 2.75, 31.79], [0.41, 2.77, 30.98], [1.48, 4.74, 30.17], [2.67, 2.79, 29.37], [0.4, 2.81, 28.55], [1.48, 4.75, 27.71], [2.67, 2.81, 26.99], [0.36, 2.84, 26.13]], "largest_force_eV_per_A": 0.231}, "notes_on_the_results": {"warnings": ["LaNbO₄'s bare levels, and so the dipole, are those of its partly filled plane, and may be far from a real surface's. So may the line-up, where the crystals hardly bond.", "Relaxation hadn't settled in the joined cell (0.23 eV/Å)."]}, "run_times": ["structure search with the learned potential PET-MAD and D3 (136 atoms): 348 s on 16 vCPUs (AMD EPYC).", "r²SCAN+rVV10 potentials and edges of a bulk crystal in our DFT code (12 atoms): 7 s on 16 vCPUs (AMD EPYC).", "HSE06 band edges of a bulk crystal in our DFT code (12 atoms): 18 s on 16 vCPUs (Intel Xeon).", "r²SCAN+rVV10 relaxation of a slab in our DFT code, 2 runs (136 atoms): 5,172 to 5,551 s each on 16 vCPUs (AMD EPYC).", "r²SCAN+rVV10 relaxation of a slab in our DFT code (136 atoms): 5,696 s on 16 vCPUs (AMD EPYC).", "r²SCAN+rVV10 single point of a slab in our DFT code (136 atoms): 2,580 s on 60 vCPUs (Intel Xeon).", "r²SCAN+rVV10 relaxation of a slab in our DFT code, 6 runs (64 to 136 atoms): 69 to 2,306 s each on 16 vCPUs (AMD EPYC).", "r²SCAN+rVV10 single point of a slab in our DFT code, 4 runs (64 to 72 atoms): 54 to 479 s each on 16 vCPUs (AMD EPYC, Intel Xeon).", "r²SCAN+rVV10 single point of a slab in our DFT code, 2 runs (136 atoms): 461 to 564 s each on 60 vCPUs (Intel Xeon)."]}